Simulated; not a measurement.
{"property": "segregation of a dopant, solute or vacancy to a planar fault", "host": "ZnO", "host_structure": "wurtzite", "fault": "inversion domain boundary of the type IDB* on (1 0 -1 0)", "guest": "interstitial Cu, at a charge of +1", "series": ["Interstitials at the inversion domain boundary of the type IDB* on (1 0 -1 0) in wurtzite ZnO"], "definition": "A segregation energy is that of the cell with the guest at a site, less that with it at the reference, 5.8 Å from the fault's middle. A negative one means that the fault binds the guest. The two elements change places across the boundary, and one side is shifted by c/2, so that as built no like atoms bond. The cell has a uniform background of opposite charge, and no free carriers. The record is for this charge alone, which needn't be the stable one.", "method": "r²SCAN, with plane waves and PAW, in a fixed periodic cell of 288 sites, in which the faults lie 17 Å apart and the guest 9.7 Å from its images. The learned potential PET-MAD, which knows no charge, relaxed 41 starts, in the empty spheres and bonds near the fault and far from it. r²SCAN relaxed every atom from 22 starts, among them the potential's lowest forms, shaken and without symmetry. The plane waves faded out smoothly about a cutoff of 540 eV, with Gaussian smearing of 0.01 eV, and energies are taken to zero width. The k-mesh was 2×2×1, shifted off Γ. The DFT code's search for lower electronic states ran on each final structure, and included magnetic ones. HSE06 and PBEsol repeated the main sites as single points on r²SCAN's structures, at 510 and 510 eV. The structures were scaled by 0.999 for PBEsol, which brings the pure host to that functional's own volume. There is no spin–orbit coupling, and no vibration or temperature. Neighbours are listed out to 2.40 Å, or to 1.22 times the nearest one's distance if that is more.", "known_errors": "No segregation energy has been checked against a measurement. Wider or longer cells moved ten guests' energies by 0.003 eV (3%) on average, and at most by 0.019. A search with about three times the starts, and harder shakes, changed one of 32 cases drawn at random by over 0.01 eV: an interstitial H, by 0.08. None of those guests had a lone pair.", "segregation_energy_on_the_lowest_site_found_in_the_fault's_own_layers_eV": {"r2SCAN": -0.867, "HSE06": -0.906, "PBEsol": -0.823}, "agreement": "The methods agree on the sign. They span 0.083, or 10% of their mean size.", "sites": [{"height_ang": 0.0, "segregation_energy_eV": {"r2SCAN": -0.867, "HSE06": -0.906, "PBEsol": -0.823}, "r2SCAN": {"neighbours_ang": "2 O at 1.840, 2 Zn at 2.376", "bader_charge_e": 0.59, "gap_on_a_mesh_that_misses_the_band_edges_eV": 1.74}}, {"height_ang": 0.0, "segregation_energy_eV": {"r2SCAN": -0.326}, "r2SCAN": {"neighbours_ang": "2 O at 2.011, 2 Zn at 2.389", "bader_charge_e": 0.62, "gap_on_a_mesh_that_misses_the_band_edges_eV": 1.41}}, {"height_ang": 0.0, "segregation_energy_eV": {"r2SCAN": 0.513}, "r2SCAN": {"neighbours_ang": "2 O at 2.044, 2 O at 2.243, 4 Zn at 2.343", "bader_charge_e": 0.62, "gap_on_a_mesh_that_misses_the_band_edges_eV": 1.12}}, {"height_ang": -1.39, "segregation_energy_eV": {"r2SCAN": -0.279}, "r2SCAN": {"neighbours_ang": "2 O at 1.833, 1 Zn at 2.344, 1 Zn at 2.356", "bader_charge_e": 0.58, "gap_on_a_mesh_that_misses_the_band_edges_eV": 1.71}}, {"height_ang": -1.53, "segregation_energy_eV": {"r2SCAN": -0.567}, "r2SCAN": {"neighbours_ang": "1 O at 1.836, 1 O at 1.854, 1 Zn at 2.337, 1 Zn at 2.375", "bader_charge_e": 0.59, "gap_on_a_mesh_that_misses_the_band_edges_eV": 1.7}}, {"height_ang": -2.85, "segregation_energy_eV": {"r2SCAN": -0.122}, "r2SCAN": {"neighbours_ang": "1 O at 1.797, 1 O at 1.840, 1 Zn at 2.279, 1 Zn at 2.400", "bader_charge_e": 0.58, "gap_on_a_mesh_that_misses_the_band_edges_eV": 1.71}}, {"height_ang": -2.9, "segregation_energy_eV": {"r2SCAN": 0.271}, "r2SCAN": {"neighbours_ang": "1 O at 1.992, 2 O at 2.036, 1 Zn at 2.410", "bader_charge_e": 0.57, "gap_on_a_mesh_that_misses_the_band_edges_eV": 1.58}}, {"height_ang": -3.05, "segregation_energy_eV": {"r2SCAN": 0.025}, "r2SCAN": {"neighbours_ang": "1 O at 1.801, 1 O at 1.851, 1 Zn at 2.271", "bader_charge_e": 0.58, "gap_on_a_mesh_that_misses_the_band_edges_eV": 1.7}}, {"height_ang": -3.44, "segregation_energy_eV": {"r2SCAN": -0.022}, "r2SCAN": {"neighbours_ang": "1 O at 1.800, 1 O at 1.845, 1 Zn at 2.261", "bader_charge_e": 0.58, "gap_on_a_mesh_that_misses_the_band_edges_eV": 1.72}}, {"height_ang": -5.64, "segregation_energy_eV": {"r2SCAN": 0.191}, "r2SCAN": {"neighbours_ang": "3 O at 2.001, 2 Zn at 2.420, 1 Zn at 2.432", "bader_charge_e": 0.56, "gap_on_a_mesh_that_misses_the_band_edges_eV": 1.6}}, {"height_ang": -5.84, "role": "the reference", "stands_at_eV": 0.0, "r2SCAN": {"neighbours_ang": "1 O at 1.798, 1 O at 1.852, 1 Zn at 2.266", "bader_charge_e": 0.58, "gap_on_a_mesh_that_misses_the_band_edges_eV": 1.72}}, {"height_ang": 8.43, "segregation_energy_eV": {"r2SCAN": 0.183}, "r2SCAN": {"neighbours_ang": "2 O at 1.996, 1 O at 2.004, 2 Zn at 2.418, 1 Zn at 2.426", "bader_charge_e": 0.56, "gap_on_a_mesh_that_misses_the_band_edges_eV": 1.6}}], "clean_fault_r2SCAN": {"energy_mJ_per_m2": 167, "expansion_along_the_normal_ang": 0.059, "volume_for_each_site_ang3": 11.85}, "perfect_crystal_r2SCAN": {"space_group": "P6_3mc (186)", "unstrained_cell_to_which_the_indices_refer": {"a_ang": 3.236, "b_ang": 3.236, "c_ang": 5.212, "alpha": 90.0, "beta": 90.0, "gamma": 120.0}, "bulk_modulus_at_fixed_shape_and_sites_GPa": 150, "unstrained_gap_eV": 1.26}, "structures_r2SCAN": {"about": "The atoms are those nearest the guest, in Å from it, with z along the fault's normal.", "cell_ang": [[9.707, 0.0, 0.0], [0.0, 10.423, 0.0], [0.0, 0.0, 33.743]], "at_a_height_of_0.0_ang": ["Cu 0.000 0.000 0.000", "O 0.000 -1.541 1.006", "O 0.000 1.540 -1.007", "Zn 0.000 -1.908 -1.417", "Zn 0.000 1.907 1.418", "Zn -1.672 0.941 -1.959", "Zn -1.672 -0.942 1.959", "Zn 1.672 -0.942 1.959", "Zn 1.672 0.941 -1.959", "O -1.641 -1.066 -2.001", "O -1.641 1.064 2.001", "O 1.641 1.064 2.001", "O 1.641 -1.066 -2.001"], "at_the_reference": ["Cu 0.000 0.000 0.000", "O 0.909 0.013 1.551", "O -0.646 -0.188 -1.725", "Zn 1.227 -1.231 -1.453", "O -2.278 -0.164 1.156", "Zn -0.756 -0.835 2.298", "Zn 0.998 2.010 1.268", "Zn -2.339 -0.859 -0.713", "Zn -0.634 1.913 -1.700", "O 0.992 2.439 -0.698", "Zn -2.260 1.834 1.173", "O 1.005 -2.976 -0.818", "O 2.712 -0.165 -1.825", "O -0.684 2.523 2.114", "O -2.254 2.411 -0.724", "Zn 2.601 -0.770 2.128", "O -0.658 -2.773 2.092", "Zn 2.591 1.821 -1.668"]}, "run_times": ["r²SCAN relaxation of the perfect crystal, in the DFT code (4 atoms): 13 s on 8 vCPUs (AMD EPYC).", "a search of a boundary's structures on the learned potential PET-MAD (48 atoms): 48 s on 16 vCPUs (Intel Xeon).", "r²SCAN relaxation of a fault, with single points of it and of the perfect crystal, in the DFT code (48 atoms): 242 s on 16 vCPUs (AMD EPYC).", "a search of a guest's sites and forms on the learned potential PET-MAD (288 atoms): 622 s on 16 vCPUs (AMD EPYC).", "r²SCAN runs of the wide cell without a guest, in the DFT code, 2 runs (288 atoms): 31 to 182 s each on 16 vCPUs (AMD EPYC, Intel Xeon).", "r²SCAN relaxation and single point of a guest at one site, in the DFT code, 22 runs (289 atoms): 1,160 to 4,625 s each on 16 vCPUs (AMD EPYC, Intel Xeon).", "HSE06 single points on r²SCAN's structures, in the DFT code (289 atoms): 92 s on one H100.", "PBEsol search for the perfect crystal's volume, in the DFT code (4 atoms): 4 s on 8 vCPUs (AMD EPYC).", "PBEsol single points on r²SCAN's structures, in the DFT code, 2 runs (289 atoms): 488 to 571 s each on 16 vCPUs (AMD EPYC, Intel Xeon)."]}